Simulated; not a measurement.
{"reaction": "ReF6 + SiCl4 → ReClF5 + SiCl3F", "what": "Exchange of ligands in the gas: F on Re changes places with Cl on the Si of SiCl4.", "about": "One reaction of two uncharged molecules in the gas. The first is a precursor for atomic layer or chemical vapour deposition, a fragment of one or the product of its earlier exchanges, and the other a co-reactant, etchant, by-product or radical that it may meet. Such reactions run where doses overlap, and are only analogues of those on a surface. The reaction was listed by rule, so the same pair may react faster in another way, and its molecules may never have been made. Each is taken as a monomer, though some, such as BH3 and many of Al's, dimerise. Formulas show which atoms are joined, and no multiple bonds.", "method": {"program": "PySCF 2.15.1, in Gaussian basis sets with density fitting. Elements beyond Kr have scalar-relativistic core potentials, and lighter ones no relativity.", "search": "The learned potential OrbMol-v2 searched each molecule's shapes, conformers and spins. It sought the path from random guesses with the bonds half made, and by drawing the free molecules together, and followed each saddle down on both sides. Isomers of one complex are taken to interconvert freely.", "structures": "The lowest few forms of each molecule and the lowest path's saddles were relaxed in ωB97X-D3(BJ), in def2-TZVP with def2-SVP on C and H. So were that path's intermediates, and the reactants' complex and the deepest one where the potential binds them by over 34 kJ/mol, in one whole spin. That functional also gave the harmonic vibrations (by finite differences), the dipoles, the Mayer bond orders and the Hirshfeld charges, whose free atoms are spherical, spin-restricted Hartree–Fock ones.", "energies": "Single points on those structures in def2-TZVPD, with no counterpoise correction. ωB97M-V is the main method, and each molecule has the spin that is lowest in it. Open shells are unrestricted, and so is a singlet saddle, pair's complex or molecule with a partly filled d shell, where ωB97X-D3(BJ) finds that lower. Those states were tested for stability only in that functional, from which the others start. The d⁰ molecules of Cr, Ru and Os were tested too, unless a doubt says otherwise, but are taken as open shells only where all four functionals prefer that by 8 kJ/mol or more, since exact exchange favours it. Other singlet molecules are restricted and untested. r²SCAN has no exact exchange, and usually puts barriers too low. Spin–orbit coupling is left out, but for the levels of free O, OH and halogen atoms, which are from separate first-order PBE0 runs in our DFT code.", "CCSD(T)": "On restricted Hartree–Fock orbitals with a frozen core, in def2-TZVPP, plus MP2's change on going to def2-QZVPP. It isn't extrapolated to a complete basis. Transition metals' outer s and p shells, and the d shells of Ga to Br and In to I, are correlated in these valence bases with no counterpoise correction, which overbinds their saddles and complexes (by up to 26 kJ/mol, or 39%, in a few tests in MP2).", "thermal_terms": "Ideal gases at 1 bar, of rigid rotors with unscaled harmonic vibrations, each in one conformer. The entropy of modes under about 100 cm⁻¹ is damped by Grimme's formula. All the methods share these terms.", "rates": "Transition-state theory from the free reactants over each saddle, with Eckart's tunnelling. That is in series with their meeting, as hard spheres 5 Å across, and with the products' parting, by detailed balance with such a meeting (or for a single product, with its falling apart at kT/h). They're forward rates, in the limit of high pressure, with any complex in a steady state. An error of 10 kJ/mol changes one eightfold at 300 °C. The shared entropies' error can be tenfold too, and isn't in the spread."}, "known_errors": ["Against measurements on small molecules, ωB97M-V missed three of our five marks. Its reaction enthalpies are off by 7 kJ/mol on average (8%) in 27 cases with no transition metal, which passed, and by 20 (24%) in 14 with one, which missed. Its 16 rates of abstraction are off threefold on average, which passed. Its 12 other rates are off twentyfold, and their changes between like cases by 106%, which missed. The worst are its only two of transition metals: Ti(NMe2)4 with NH3 is ten million times too slow, for no known reason, and Fe(CO)4 with H2, which changes spin, 20,000 times too fast. Its 20 activation energies are off by 7 kJ/mol (42%), which missed. In that order CCSD(T), which lacks that Ti case, is off by 6%, 16%, elevenfold, eightfold and 21%. Four more cases have no calculated rate. Nearly all the rates are of silanes and germanes, and none is of Mo, W, Ru, Rh or Ir, nor of an exchange between centres, a silylation, an addition to an oxo or a transfer of O.", "In 47 random cases with a rate, most of them small, a separate search from other random starts gave one over ten times higher in 1 (2%), by 300,000 times, and over ten times lower in 2.", "DFT refines only the potential's lowest saddle for a stage, unless that fails. "], "molecules": {"ReF6": {"spin": "doublet", "reacting_bonds": ["Re–F 1.82 Å, order 1.07"], "charges_e": ["Re +0.92"], "dipole_D": 0.0, "symmetry_number": 24}, "SiCl4": {"spin": "singlet", "reacting_bonds": ["Si–Cl 2.02 Å, order 1.25"], "charges_e": ["Si +0.34"], "dipole_D": 0.01, "symmetry_number": 12}, "ReClF5": {"spin": "doublet", "reacting_bonds": ["Re–Cl 2.24 Å, order 1.22"], "charges_e": ["Re +0.84"], "dipole_D": 1.09, "symmetry_number": 4}, "SiCl3F": {"spin": "singlet", "reacting_bonds": ["Si–F 1.58 Å, order 1.18"], "charges_e": ["Si +0.42"], "dipole_D": 0.54, "symmetry_number": 3}}, "reaction_enthalpy_at_298_K_kJ_mol": {"ωB97M-V": -39.8, "PW6B95-D3(BJ)": -47.1, "PBE0-D3(BJ)": -42.2, "r²SCAN-D4": -46.3, "CCSD(T)": -53.2, "range": "13.4 kJ/mol, 29% of their mean size", "signs": "agree"}, "of_which_zero_point_kJ_mol": 2.3, "reaction_entropy_at_298_K_J_mol_K": 20.2, "ωB97M-V_reaction_free_energy_at_1_bar_kJ_mol": {"100 °C": -47.2, "200 °C": -49.0, "300 °C": -50.8, "400 °C": -52.5}, "paths": [{"whole_spin": "doublet", "tries": 192, "path": "The lowest found. A lower one may exist.", "stages": [{"saddle_between": "the reactants' complex and the products' complex, by descents in DFT", "imaginary_mode_cm-1": "70i", "enthalpy_over_the_free_reactants_at_298_K_kJ_mol": {"ωB97M-V": 119.4, "PW6B95-D3(BJ)": 112.0, "PBE0-D3(BJ)": 122.3, "r²SCAN-D4": 115.5, "range": "10.3 kJ/mol, 9% of their mean size", "signs": "agree"}, "of_which_zero_point_kJ_mol": 7.2, "entropy_at_298_K_J_mol_K": -173.1, "parting": ["Re–F 2.14 Å, order 0.38", "Si–Cl 2.32 Å, order 0.65"], "forming": ["Re–Cl 2.44 Å, order 0.70", "Si–F 1.78 Å, order 0.67"], "charge_on_the_first_reactants_atoms_e": -0.05, "spin_on_them": 0.99, "structure_Å": "Re 0.00 0.00 0.00; F -0.16 0.74 1.69; F 1.74 0.32 0.43; F 0.19 -1.71 0.66; F -1.80 0.00 0.33; F -0.06 1.65 -0.82; F 1.30 -0.64 -1.58; Cl 0.91 0.79 -4.01; Si 0.82 -1.06 -3.24; Cl -1.12 -0.94 -1.96; Cl 2.58 -2.08 -3.40; Cl -0.30 -2.20 -4.54"}]}], "rates": {"°C": [100, 200, 300, 400], "log10_rate_constant_cm3_per_molecule_and_s": {"ωB97M-V": [-32.2, -28.6, -26.2, -24.5], "PW6B95-D3(BJ)": [-31.2, -27.8, -25.5, -23.9], "PBE0-D3(BJ)": [-32.7, -28.9, -26.5, -24.7], "r²SCAN-D4": [-31.7, -28.2, -25.8, -24.2], "range": [1.5, 1.1, 1.0, 0.8]}, "ωB97M-V_log10_chance_per_collision": [-22.6, -19.0, -16.6, -14.9], "ωB97M-V_limited_at_300_°C_by": "a saddle", "ωB97M-V_tunnelling_factor_at_the_highest_saddle": [1.0, 1.0, 1.0, 1.0]}, "doubts": ["An open 5d shell has strong spin–orbit coupling, which is left out, and can move these energies by tens of kJ/mol."], "run_times": ["search over shapes, conformers and spins, with the learned potential OrbMol-v2, 4 runs (5 to 7 atoms): 10 to 22 s each on 4 vCPUs (AMD EPYC, Intel Xeon).", "ωB97X-D3(BJ) relaxations and vibrations, and single points in four functionals, in PySCF, 2 runs (7 atoms): 1,198 to 1,621 s each on 16 vCPUs (AMD EPYC).", "ωB97X-D3(BJ) relaxations and vibrations, and single points in four functionals, in PySCF, 2 runs (5 atoms): 98 to 105 s each on 8 vCPUs (AMD EPYC).", "search for a reaction's path, with the learned potential OrbMol-v2, 2 runs (12 atoms): 189 to 257 s each on 16 vCPUs (Intel Xeon).", "ωB97X-D3(BJ) saddle search and vibrations, and single points in four functionals, in PySCF (12 atoms): 12,545 s on 16 vCPUs (AMD EPYC).", "CCSD(T) in a triple-zeta basis, and MP2 in that and a quadruple-zeta one, in PySCF, 2 runs (7 atoms): 3,675 to 5,913 s each on 16 vCPUs (AMD EPYC).", "CCSD(T) in a triple-zeta basis, and MP2 in that and a quadruple-zeta one, in PySCF, 2 runs (5 atoms): 164 to 212 s each on 8 vCPUs (AMD EPYC)."]}